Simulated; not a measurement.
{"material": "Pm-3m YPd₃(110) on P-4m2 AlInAs₂(100) [zincblende (110)]", "family": "metals on semiconductors and insulators", "design": {"substrate": "AlInAs2", "film": "YPd3", "fit": 1}, "method": "One abrupt interface between two stoichiometric slabs in vacuum, at 0 K, with the film strained to the substrate. Indices are on the axes of each space group's standard setting. Each crystal was relaxed beforehand in r²SCAN+rVV10 in VASP. The learned potential PET-MAD ranked its faces and endings, and with D3 chose the arrangement, and but for magnetic metals and some other magnets set the film's thinning and inner displacements and each slab's far face, which DFT holds as they are. r²SCAN+rVV10 in our DFT code (PAW, 480 eV, dipole correction) relaxed up to 6 Å on each side of the interface, and the same atoms of each slab alone, for up to three pairs of endings. The values are those of the pair with the highest work of separation less the cost of its two cuts, which is the potential's less what the bare slabs gain in DFT. Band edges are those of the unstrained bulk crystals in HSE06, plus any spin–orbit shift from r²SCAN in VASP, lined up by the atoms' potentials in each slab's middle, and followed to the interface along any field there.", "check_against_measurements": {"summary": "The barriers were compared with published measurements on 249 pairs, whatever face was measured and with a pair's two barriers related by its measured gap, and were 0.45 eV off for electrons and 0.53 for holes (root mean square), with the largest misses on wide gaps. Their differences between two substrates under one metal beat predicting none, though for electrons only narrowly without the gaps of over 5 eV, but those between two metals on one substrate didn't: they were 0.44 eV off against 0.38, though 70% of those measured at 0.2 eV or more had the right sign. The works were compared with those of 62 pairs, mostly from liquid drops on ceramics or glass and then raised by 28% (the median by which the solid metals' calculated surface energies exceed their liquids' measured surface tensions), and were 0.76 J/m² too high on average, most of all on nitrides, SiC and diamond, and their differences were worse than predicting none (1.04 against 0.54 J/m²). The dipole is unchecked. Where two metals' barriers were calculated to differ by 0.65 eV or more, the measured difference was typically a third of that, so a ranking of metals is the calculation's, and may not hold in real contacts. The 25 electron barriers that were calculated at 0.6 eV or less, with 1.5 eV or more for holes, were 0.5 eV too low on average. About a fifth of the library was added after this comparison: most of its magnets, ordered alloys and semimetals, every crystal of over 24 atoms, and those with Pr, Nd or a noble gas. Eleven electron barriers with those metals, seven of them Cr's, were then 0.77 eV off, or 0.43 without Cr on BN, which was 2.2 eV too low. Three more were stopped unfinished.", "properties": {"electron barrier": {"bar": "missed, with an error in a change of substrate of 0.63 eV, against a bar of 0.40 and 1.31 for predicting no change", "least_change_taken_as_resolved": "0.65 eV"}, "hole barrier": {"bar": "missed, with an error in a change of substrate of 0.80 eV, against a bar of 0.40 and 1.71 for predicting no change", "least_change_taken_as_resolved": "0.8 eV"}}, "failed": {"a barrier's change between two metals on one substrate": "an error of 0.44 eV, against a bar of 0.40 and 0.38 for predicting no change", "work of separation": "an error in a change of 1.04 J/m², against a bar of 0.45 and 0.54 for predicting no change"}}, "known_limit": "Against measurements of liquid metals on crystals with a gap, this method's works of separation did worse than predicting no change. They are those of ideal, clean faces, and can be many times the measured ones, above all on diamond, SiC and nitrides.", "warnings": ["Under this face, AlInAs₂'s ordered cell has planes with unlike shares of In and Al, where a random alloy's are alike. So its bare levels and the values belong to this ordering and ending, and needn't be the alloy's.", "AlInAs₂ is a small ordered cell, which stands for a crystal whose mixed atoms are usually disordered. Its gap and band edges may differ from a random one's by a few tenths of an eV.", "Nothing tests how far the two crystals would react in time, or whether this interface could be grown. Other faces, endings or oxygen contents can give very different values."], "caution": "Some of these results are doubtful; see the notes after them.", "substrate": {"formula": "AlInAs2", "space_group": "P-4m2", "lattice_lengths_A": [4.14, 4.14, 5.898], "face": "(100)", "cells_in_the_ending": 1, "outer_planes_before_relaxing": "AlAs, InAs at 2.1 Å", "on_the_relaxed_bare_face": "each element's outermost atom lies at a depth of 0.0 Å for As, 0.8 Å for Al and 2.2 Å for In", "hse06_gap_eV": 1.4, "r2scan_rvv10_gap_without_spin_orbit_coupling_eV": 1.22, "spin_orbit_coupling_included": true, "bare_ionisation_energy_eV": 5.45, "bare_electron_affinity_eV": 4.05}, "film": {"formula": "YPd3", "space_group": "Pm-3m", "lattice_lengths_A": [4.083, 4.083, 4.083], "face": "(110)", "cells_in_the_ending": 1, "outer_planes_before_relaxing": "Pd₂, YPd at 1.4 Å, Pd₂ at 2.9 Å", "on_the_relaxed_bare_face": "each element's outermost atom lies at a depth of 0.0 Å for Pd and 1.2 Å for Y", "note": "The lattice lengths are the unstrained crystal's, and the bare levels the strained film's.", "bare_work_function_eV": 4.42}, "fit": "1 cell of YPd₃(110) on 1 of AlInAs₂(100), with [001] along [010], in 24.4 Å² and 40 atoms; the film is strained by +2.1% and +1.4% in the plane and −1.2% along its normal", "values": {"electron_barrier_eV": 0.74, "hole_barrier_eV": 0.66, "work_of_separation_J_per_m2": 2.37, "shortest_distance_across_A": 2.44, "interface_dipole_eV": -0.36}, "standard_errors": {}, "definitions": {"electron_barrier_eV": "The substrate's conduction edge less the Fermi level.", "hole_barrier_eV": "The Fermi level less the substrate's valence edge.", "work_of_separation_J_per_m2": "The energy to part the interface into two relaxed slabs, with the film still strained.", "shortest_distance_across_A": "The shortest distance between an atom of the substrate and one of the film.", "interface_dipole_eV": "How far joining raises the film's levels against the substrate's, from where a common vacuum level puts them."}, "search": ["the learned potential PET-MAD, with D3's dispersion, relaxed 64 placings of 6 pairs of endings, and has a work of separation of 2.43 J/m² for this one", "AlInAs₂ ends, before relaxing and in one cell of its face, in AlAs, InAs at 2.1 Å", "YPd₃ ends, before relaxing and in one cell of its face, in Pd₂, YPd at 1.4 Å, Pd₂ at 2.9 Å", "AlInAs₂'s indices are on its ordered cell's axes, and its (100) is the (110) face of its parent zincblende"], "other_endings": ["in the same DFT with AlInAs₂ ending in InAs, AlAs at 2.1 Å, which ranks 0.09 J/m² behind: electron barrier 0.87 eV, hole barrier 0.53 eV, dipole −0.38 eV and work of separation 2.28 J/m², with a bare ionisation energy of 5.33 eV for AlInAs₂ and Pd–As nearest across (its joined cell's furthest atom, of In, moved 0.86 Å)", "in the same DFT with YPd₃ ending in Pd, YPd at 1.4 Å, Pd₂ at 2.9 Å (the cut goes through a plane of Pd₂, and leaves it partly filled, with Pd), which ranks 0.23 J/m² behind: electron barrier 0.87 eV, hole barrier 0.53 eV, dipole −0.98 eV and work of separation 2.22 J/m², with a bare work function of 3.93 eV for YPd₃ and Pd–Al nearest across (its joined cell's furthest atom, of Al, moved 0.41 Å)"], "bonding": "shortest distance across 2.44 Å (Pd–Al, the film's atom first); contacts within 1.17 times their covalent radii and 0.7 Å of both atoms' shortest: Pd–Al 20.5 per nm² at 2.44–2.80 Å, Pd–As 8.2 per nm² at 2.49–2.54 Å, Y–As 4.1 per nm² at 2.90 Å", "structure": {"cell_A": [[4.14, 0.0, 0.0], [0.0, 5.898, 0.0], [0.0, 0.0, 48.0]], "symbols": "In As Al As In As Al As In As Al As In As Al As In As Al As In As Al As Y Pd Pd Pd Y Pd Pd Pd Y Pd Pd Pd Y Pd Pd Pd", "substrate_atoms": 24, "positions_from_the_learned_potential_A": [[4.14, 5.46, 7.62], [2.07, 4.08, 6.96], [2.07, 2.95, 9.14], [0.0, 1.6, 9.21], [0.0, 5.88, 11.3], [2.07, 4.27, 11.27], [2.07, 2.95, 13.35], [0.0, 1.6, 13.35], [0.0, 0.0, 15.42], [2.07, 4.3, 15.42], [2.07, 2.95, 17.49], [0.0, 1.6, 17.49], [0.0, 0.0, 19.56], [2.07, 4.3, 19.56], [2.07, 2.95, 21.63], [0.0, 1.6, 21.63], [0.0, 0.0, 23.7], [2.07, 4.3, 23.7], [2.07, 2.92, 25.73], [4.14, 1.62, 25.78], [0.04, 0.03, 27.85], [2.13, 4.33, 27.7], [1.74, 3.97, 30.1], [1.42, 1.28, 29.85], [1.79, 4.08, 41.04], [1.79, 1.13, 40.99], [3.86, 2.62, 39.77], [3.86, 5.53, 39.77], [1.79, 1.13, 38.25], [1.79, 4.08, 38.31], [3.86, 5.55, 36.86], [3.86, 2.6, 36.86], [1.79, 4.07, 35.44], [1.78, 1.12, 35.44], [3.85, 2.62, 34.01], [3.86, 5.53, 33.99], [1.78, 1.12, 32.66], [1.79, 4.1, 32.54], [3.82, 5.55, 30.9], [3.81, 2.7, 31.07]], "relaxed_positions_A": [[4.14, 5.46, 7.62], [2.07, 4.08, 6.96], [2.07, 2.95, 9.14], [0.0, 1.6, 9.21], [0.0, 5.88, 11.3], [2.07, 4.27, 11.27], [2.07, 2.95, 13.35], [0.0, 1.6, 13.35], [0.0, 0.0, 15.42], [2.07, 4.3, 15.42], [2.07, 2.95, 17.49], [0.0, 1.6, 17.49], [0.0, 0.0, 19.56], [2.07, 4.3, 19.56], [2.07, 2.95, 21.63], [0.0, 1.6, 21.63], [0.0, 0.0, 23.7], [2.07, 4.3, 23.7], [2.08, 2.94, 25.75], [4.14, 1.62, 25.76], [-0.01, 0.06, 27.84], [2.08, 4.34, 27.75], [1.77, 3.9, 30.15], [1.24, 1.26, 29.86], [1.79, 4.06, 41.07], [1.79, 1.11, 41.03], [3.86, 2.6, 39.8], [3.86, 5.52, 39.81], [1.79, 1.11, 38.29], [1.79, 4.06, 38.34], [3.86, 5.53, 36.89], [3.86, 2.59, 36.89], [1.79, 4.06, 35.51], [1.78, 1.11, 35.47], [3.86, 2.6, 34.05], [3.87, 5.51, 34.03], [1.82, 1.09, 32.7], [1.8, 4.08, 32.59], [3.91, 5.46, 31.06], [3.85, 2.69, 31.2]], "largest_force_eV_per_A": 0.02}, "notes_on_the_results": {"warnings": ["The joined cell has rearranged, moving an atom of As in AlInAs₂ by 1.3 Å, and another search could end elsewhere."]}, "run_times": ["structure search with the learned potential PET-MAD and D3 (40 atoms): 103 s on 16 vCPUs (AMD EPYC).", "r²SCAN+rVV10 potentials and edges of a bulk crystal in our DFT code (4 atoms): 4 s on 16 vCPUs (AMD EPYC).", "HSE06 band edges of a bulk crystal in our DFT code (4 atoms): 7 s on 16 vCPUs (AMD EPYC).", "r²SCAN+rVV10 relaxation of a slab in our DFT code, 7 runs (16 to 40 atoms): 17 to 169 s each on 16 vCPUs (AMD EPYC, Intel Xeon).", "r²SCAN+rVV10 single point of a slab in our DFT code, 7 runs (16 to 40 atoms): 21 to 138 s each on 16 vCPUs (Intel Xeon)."]}